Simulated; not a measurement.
{"series": "OH replaced by Br, on hydroxylated wurtzite ZnO(0001), with 5.6 bridging OH per nm²", "what_changes": "the coverage", "about": "These values are gathered from the members' own records, and the series may have further members that aren't given here. A pair of members is compared in the methods that have both. The methods disagree on it if two put it in opposite orders, each by more than any stated margin, and it's otherwise too close to tell if one is within that margin. Signs are counted likewise. A percentage is null where the mean size is within the margin. Agreement between methods doesn't show that they're right.", "quantities": [{"quantity": "the mean energy of OH(surface) + HBr(g) → Br(surface) + H₂O(g), in eV", "methods_and_checks": ["r²SCAN+rVV10, on the lowest structures that a search on learned potentials and DFT's relaxations found. A mean or a change counts from the starting surface. RPBE, rev-vdW-DF2 and HSE06 are single points on the r²SCAN+rVV10 structures and lattice, and of those only rev-vdW-DF2 has dispersion. The cell keeps the untreated lattice, so a modified layer can be strained. Energies have no zero-point, thermal or spin–orbit terms, and none is a barrier. These values haven't been checked against measurements."], "members": [{"member": "0.9 per nm², or 1/12 for each (1×1) cell of the unreconstructed face", "note": "Back bonds broken in the cell, besides those of the atoms that were exchanged: 2 (2 of them to the starting surface's bridging OH, NHₓ or F). Added atoms that lie beneath a neighbour: 0. New bonds among the surface's own atoms: 2 Zn–O.", "r²SCAN+rVV10": -1.45, "RPBE": -1.34, "rev-vdW-DF2": -1.36, "HSE06": -1.47}, {"member": "1.8 per nm², or 1/6 for each (1×1) cell of the unreconstructed face", "note": "Back bonds broken in the cell, besides those of the atoms that were exchanged: 2 (2 of them to the starting surface's bridging OH, NHₓ or F). Added atoms that lie beneath a neighbour: 0. New bonds among the surface's own atoms: 2 Zn–O.", "r²SCAN+rVV10": -1.38, "RPBE": -1.28, "rev-vdW-DF2": -1.31, "HSE06": -1.4}, {"member": "3.7 per nm², or 1/3 for each (1×1) cell of the unreconstructed face", "note": "The added atoms lie on the surface, and break none of its back bonds.", "r²SCAN+rVV10": -1.29, "RPBE": -1.18, "rev-vdW-DF2": -1.23, "HSE06": -1.29}, {"member": "5.5 per nm², or 1/2 for each (1×1) cell of the unreconstructed face", "note": "The added atoms lie on the surface, and break none of its back bonds.", "r²SCAN+rVV10": -1.13, "RPBE": -1.03, "rev-vdW-DF2": -1.09, "HSE06": -1.13}], "agreement": {"margin": 0.03, "all methods": {"on_each_member's_sign": {"agree": 4, "disagree": 0}, "on_each_pair's_order": {"agree": 6, "disagree": 0}}, "RPBE against r²SCAN+rVV10": {"on_each_member's_sign": {"agree": 4, "disagree": 0}, "on_each_pair's_order": {"agree": 6, "disagree": 0}, "mean_difference": 0.105, "mean_absolute_difference_as_percent_of_the_mean_size": 8.0, "mean_absolute_difference_in_changes_between_members_as_percent_of_their_mean_size": 3.8}, "rev-vdW-DF2 against r²SCAN+rVV10": {"on_each_member's_sign": {"agree": 4, "disagree": 0}, "on_each_pair's_order": {"agree": 6, "disagree": 0}, "mean_difference": 0.065, "mean_absolute_difference_as_percent_of_the_mean_size": 5.0, "mean_absolute_difference_in_changes_between_members_as_percent_of_their_mean_size": 15.2}, "HSE06 against r²SCAN+rVV10": {"on_each_member's_sign": {"agree": 4, "disagree": 0}, "on_each_pair's_order": {"agree": 6, "disagree": 0}, "mean_difference": -0.01, "mean_absolute_difference_as_percent_of_the_mean_size": 0.8, "mean_absolute_difference_in_changes_between_members_as_percent_of_their_mean_size": 7.6}}}, {"quantity": "the rise of the vacuum level over the slab's inside, in eV", "methods_and_checks": [{"for": ["0.9 per nm², or 1/12 for each (1×1) cell of the unreconstructed face", "1.8 per nm², or 1/6 for each (1×1) cell of the unreconstructed face"], "about": "r²SCAN+rVV10, on the lowest structures that a search on learned potentials and DFT's relaxations found. A mean or a change counts from the starting surface. RPBE, rev-vdW-DF2 and HSE06 are single points on the r²SCAN+rVV10 structures and lattice, and of those only rev-vdW-DF2 has dispersion. The cell keeps the untreated lattice, so a modified layer can be strained. Energies have no zero-point, thermal or spin–orbit terms, and none is a barrier. These values haven't been checked against measurements. A rebuilt layer's shift of levels depends on the structure that its search ended in, which all the methods share. In 76 such layers a second search moved it by a mean 22% (0.24 eV) in r²SCAN+rVV10, and by up to 2 eV, with a change of sign. It moved 78 plain overlayers' shifts by a mean 4%, and seven of those by 0.05 to 0.5 eV."}, {"for": ["3.7 per nm², or 1/3 for each (1×1) cell of the unreconstructed face", "5.5 per nm², or 1/2 for each (1×1) cell of the unreconstructed face"], "about": "r²SCAN+rVV10, on the lowest structures that a search on learned potentials and DFT's relaxations found. A mean or a change counts from the starting surface. RPBE, rev-vdW-DF2 and HSE06 are single points on the r²SCAN+rVV10 structures and lattice, and of those only rev-vdW-DF2 has dispersion. The cell keeps the untreated lattice, so a modified layer can be strained. Energies have no zero-point, thermal or spin–orbit terms, and none is a barrier. These values haven't been checked against measurements."}], "members": [{"member": "0.9 per nm², or 1/12 for each (1×1) cell of the unreconstructed face", "r²SCAN+rVV10": 0.81, "RPBE": 0.77, "rev-vdW-DF2": 0.76, "HSE06": 0.86}, {"member": "1.8 per nm², or 1/6 for each (1×1) cell of the unreconstructed face", "r²SCAN+rVV10": 1.47, "RPBE": 1.41, "rev-vdW-DF2": 1.38, "HSE06": 1.55}, {"member": "3.7 per nm², or 1/3 for each (1×1) cell of the unreconstructed face", "r²SCAN+rVV10": 2.35, "RPBE": 2.24, "rev-vdW-DF2": 2.18, "HSE06": 2.49}, {"member": "5.5 per nm², or 1/2 for each (1×1) cell of the unreconstructed face", "r²SCAN+rVV10": 2.97, "RPBE": 2.82, "rev-vdW-DF2": 2.75, "HSE06": 3.15}], "agreement": {"margin": 0.03, "all methods": {"on_each_member's_sign": {"agree": 4, "disagree": 0}, "on_each_pair's_order": {"agree": 6, "disagree": 0}}, "RPBE against r²SCAN+rVV10": {"on_each_member's_sign": {"agree": 4, "disagree": 0}, "on_each_pair's_order": {"agree": 6, "disagree": 0}, "mean_difference": -0.09, "mean_absolute_difference_as_percent_of_the_mean_size": 4.7, "mean_absolute_difference_in_changes_between_members_as_percent_of_their_mean_size": 5.2}, "rev-vdW-DF2 against r²SCAN+rVV10": {"on_each_member's_sign": {"agree": 4, "disagree": 0}, "on_each_pair's_order": {"agree": 6, "disagree": 0}, "mean_difference": -0.133, "mean_absolute_difference_as_percent_of_the_mean_size": 7.0, "mean_absolute_difference_in_changes_between_members_as_percent_of_their_mean_size": 8.0}, "HSE06 against r²SCAN+rVV10": {"on_each_member's_sign": {"agree": 4, "disagree": 0}, "on_each_pair's_order": {"agree": 6, "disagree": 0}, "mean_difference": 0.112, "mean_absolute_difference_as_percent_of_the_mean_size": 5.9, "mean_absolute_difference_in_changes_between_members_as_percent_of_their_mean_size": 6.1}}}, {"quantity": "the energy to take off ZnBr₂(g), in eV", "methods_and_checks": ["r²SCAN+rVV10. Each value is one local removal from the lowest structure that a search found, with ligands from within 5 Å. What stays behind was only relaxed, so a value is an upper bound, and can jump by several eV between members with the atom that was within reach and how well its hole heals. All the methods share those structures, so their agreement doesn't make such a jump a trend in etching. None has been checked against a measurement. RPBE, rev-vdW-DF2 and HSE06 are single points on the r²SCAN+rVV10 structures and lattice, and of those only rev-vdW-DF2 has dispersion. The cell keeps the untreated lattice, so a modified layer can be strained. Energies have no zero-point, thermal or spin–orbit terms, and none is a barrier."], "members": [{"member": "1.8 per nm², or 1/6 for each (1×1) cell of the unreconstructed face", "note": "Bonds cut: 4 Zn–O and 4 Zn–Br. It had none of its 2 ligands, and took 2 from other atoms. With the rest in its lowest known form it would be 4.83 eV in r²SCAN+rVV10.", "r²SCAN+rVV10": 5.1, "RPBE": 2.97, "rev-vdW-DF2": 4.37, "HSE06": 4.12}, {"member": "3.7 per nm², or 1/3 for each (1×1) cell of the unreconstructed face", "note": "Bonds cut: 3 Zn–O and 4 Zn–Br. It had 1 of its 2 ligands, and took 1 from other atoms.", "r²SCAN+rVV10": 4.25, "RPBE": 2.37, "rev-vdW-DF2": 3.68, "HSE06": 3.22}, {"member": "5.5 per nm², or 1/2 for each (1×1) cell of the unreconstructed face", "note": "Bonds cut: 3 Zn–O and 4 Zn–Br. It had 1 of its 2 ligands, and took 1 from other atoms.", "r²SCAN+rVV10": 3.88, "RPBE": 1.9, "rev-vdW-DF2": 3.34, "HSE06": 2.78}], "agreement": {"margin": 0.03, "all methods": {"on_each_member's_sign": {"agree": 3, "disagree": 0}, "on_each_pair's_order": {"agree": 3, "disagree": 0}}, "RPBE against r²SCAN+rVV10": {"on_each_member's_sign": {"agree": 3, "disagree": 0}, "on_each_pair's_order": {"agree": 3, "disagree": 0}, "mean_difference": -2.0, "mean_absolute_difference_as_percent_of_the_mean_size": 45.3, "mean_absolute_difference_in_changes_between_members_as_percent_of_their_mean_size": 20.5}, "rev-vdW-DF2 against r²SCAN+rVV10": {"on_each_member's_sign": {"agree": 3, "disagree": 0}, "on_each_pair's_order": {"agree": 3, "disagree": 0}, "mean_difference": -0.613, "mean_absolute_difference_as_percent_of_the_mean_size": 13.9, "mean_absolute_difference_in_changes_between_members_as_percent_of_their_mean_size": 15.6}, "HSE06 against r²SCAN+rVV10": {"on_each_member's_sign": {"agree": 3, "disagree": 0}, "on_each_pair's_order": {"agree": 3, "disagree": 0}, "mean_difference": -1.04, "mean_absolute_difference_as_percent_of_the_mean_size": 23.5, "mean_absolute_difference_in_changes_between_members_as_percent_of_their_mean_size": 9.8}}}]}